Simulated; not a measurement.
{"film": "amorphous In–Ga–Zn oxide (In:Ga:Zn = 4:2:3)", "defect": "one F in place of an O", "series": "F atoms in place of O in amorphous In–Ga–Zn oxide (In:Ga:Zn = 4:2:3), from site to site", "method": "Plane-wave PAW DFT in our DFT code, at the one k-point (¼, ¼, ¼) and at the film's own fixed lattice. r²SCAN found the structures, with the middle of a smooth cutoff at 330 eV in the searches and then at 540 eV. HSE06, DD-PBE0 and HISS are single points at those structures, at 510 eV. DD-PBE0 has 1/ε∞ = 0.267 of exact exchange, by the film's calculated ε∞, and HISS is a double range-separated hybrid. An even number of electrons was relaxed without spin, and then tested for a lower magnetic state in r²SCAN, but not in the hybrids. \"HSE06, relaxed\" is no single point, but has each structure converged again in HSE06. At each charge DFT relaxed starting structures about the site. Where a first round of those gave a form of the wanted sort, with an even number of electrons, a learned potential proposed more. The lowest form of that sort was taken, which needn't be the lowest in the cell. Where hops were searched, it then settled, step by step, into any lower minimum that it reaches with its charge kept, either over less than 0.2 eV or, if that minimum is no hop away, by a way no higher than its lowest hop. The film wasn't annealed about it. At +1 it's the ion F⁻ at the chosen O's site, or within 2.5 Å of it. At −1, r²SCAN searched for a form that traps two further electrons on metals, of which one lies within 4.2 Å of that site or of the ion. Where there is none, or the level (+1/−1) lies over the conduction edge, it's a shallow donor as far as this search shows, and any such trap is at most metastable. Its starts had the ion at or beside its site, so that form and level are for an ion that has had no time to diffuse away. Parting into a neutral vacancy and a distant ion is often lower, and is estimated apart, where both were calculated. That adds the vacancy's formation energy to that of the added ion that is its cell's lowest in r²SCAN, with no interaction or barrier. Charge 0 wasn't searched, since all three traps of one electron that we tested gave it to the band in a larger cell. A hop moves the defect by over 1.5 Å, or changes which anions are bonded to each other. It keeps its charge all the way, and in r²SCAN has a barrier back of at least 0.15 eV. Ways on which the charge leaves for a band weren't aimed at, and don't count. A move of under 2.5 Å counts only if the ion both loses a metal and gains one. Changing places with an O was hardly searched. A hop may only cross the void that it's in, and leaving that can take several times as much, so the lowest doesn't show how mobile it is. Its hops were aimed at places between the film's atoms. Most leave its own site vacant, though an O may move in. Those by way of a second vacancy, which may be far lower, weren't searched. A hop's barrier is r²SCAN's highest saddle over the start, with no zero-point energy or correction for images. Where it has several, those within 0.1 eV of that one were tested too, and some lower ones, as where its prefactor is large. Its rate adds the waiting time over any of them that lengthens the wait by a quarter or more in some method. An untested one may still be the slowest. A rate is along that one way, and counts no time in any minimum but the start. A hop's end may fall further. A single hop may be undone, so these aren't the activation energies of diffusion. Climbing-image nudged elastic bands (NEBs) ran towards the likeliest neighbouring minima. A saddle was sought at each hump, and any that converged was relaxed down both sides, until saddles, or NEBs with no hump, joined the two ends, or a few rounds had run. The lowest hops found are given, with each sort of end in turn. Rates are from harmonic transition-state theory with quantum modes and no thermal expansion, times Skodje and Truhlar's tunnelling factor for a parabolic barrier. A prefactor is one saddle's rate divided by exp(−barrier/kT), so it includes the zero-point energy, which the barrier leaves out. Every method's rate has r²SCAN's prefactor, in which any other mode within 15 cm⁻¹ of zero counts as 15. The modes are the whole cell's, at the lower cutoff. Structures and charges are r²SCAN's. A way that was still unjoined after a few rounds of NEBs was dropped, unless those put it under every joined hop, in which case more were run. In, Ga and Zn count as bonded to O, F or N within 2.65, 2.35 and 2.5 Å, and to Cl within 0.35 more. Two anions are bonded within 2.1 Å, or 2.3 with Cl. A metal's count of O leaves out an added O₂. Its bond to O is broken or made if it passes that length by 0.15 Å on both sides.", "film's_making": "The film is modelled by 6 cubic, periodic and stoichiometric cells of 168 atoms, with no surface and no hydrogen of their own. A learned potential cooled each from a melt, at 10 K/ps from 1,900 to 700 K, at no pressure. 2 more of this film's cells were dropped for beginning to crystallise. r²SCAN relaxed the cells to zero pressure, though a cube keeps a shear stress of about 1 GPa, and aged them: it put a vacancy (neutral, and +2) or a proton at each O, or a hydride beside each metal atom, relaxed, undid that and relaxed again, and kept any form that was over 0.04 eV lower with no O–O or metal–metal bond. A wider search can still find lower ones. A sputtered or ALD film isn't made so, and its structure may differ.", "known_errors": "At 14 sites of seven such defects in two compositions, r²SCAN's search was repeated with about twice the starts and paths. Two, of F and Cl in an O's place, found lower starts and hadn't ended. Of the others' 14 lowest barriers, eight stayed within 0.05 eV, and six fell, by 3 to 23%, so a lower hop is often missed. Converged again in cells four times as large, in r²SCAN at the lower cutoff, 13 barriers moved by 0.06 eV (root mean square; 4% of their mean), and one of them by about 20%. Another, which moves 26 atoms, didn't converge there. At the same structures, 94 r²SCAN barriers, none of them O₂'s, differed in VASP by 0.05 eV (root mean square; 4% of their mean), and the oxide ion's by 9%. Against the RPA at the same structures, 131 barriers of F, Cl, N₂ and the oxide ion differed by 8% in r²SCAN, 4% in HSE06, 5% in DD-PBE0 and 14% in HISS (root mean squares, over their mean of 1.3 eV). These defects' prefactors weren't tested, and nor was the harmonic approximation.", "lab_check": "We know of no measured barrier or rate that is surely this defect's, so these values are unchecked.", "cell": {"atoms": "In32 Ga16 Zn24 O96", "side_Å": 13.03, "film's_density_g/cm³": 6.04}, "site": "cell 6, site 86 (InGaZn), an O that was chosen at random, apart from its cell's others", "charges": [{"charge": "+1", "start": {"it_is": "a fluoride ion", "its_anions": [{"atom": "F", "its_metals_(and_how_many_O_each_has)": "Ga at 1.88 Å (3 O), Zn at 2.40 Å (4 O), In at 2.45 Å (5 O)", "Bader_charge_e": -0.79}]}, "search": "18 relaxations at neighbouring places, 19 NEBs and 17 saddles, some of which may be the same", "hops": [{"hop": "F moves to another place", "its_move_Å": 3.81, "its_metals": {"kept": "none", "lost": "InGaZn", "gained": "InZn"}, "from_its_site_at_the_start_and_the_end_Å": [0.1, 3.9], "an_O_ends_within_1_Å_of_where_it_was": false, "saddles_on_the_way": 3, "at_the_highest": "a rearrangement on the way", "film's_change": {"furthest_move": "F by 3.81 Å", "move_over_0.5_Å": "1 F, 6 O, 1 Zn and 1 Ga", "bonds_broken": "2 In–O, 1 Ga–O and 2 Zn–O", "bonds_made": "3 In–O, 3 Ga–O and 3 Zn–O"}, "saddle": {"its_unstable_mode_moves_most": "Ga", "its_anions": [{"atom": "F", "its_metals_(and_how_many_O_each_has)": "Zn at 2.26 Å (4 O), In at 2.30 Å (5 O)", "Bader_charge_e": -0.82}], "atoms_within_3.5_Å_of_the_moving_F_xyz": "F 0.00 0.00 0.00; Zn -0.24 -2.16 0.61; In 0.63 0.72 -2.09; Ga -1.95 0.33 1.37; O -2.09 -1.55 0.80; O -2.60 0.91 -0.16; O -0.75 -0.74 -2.57; In -2.36 -0.89 -1.28; O 0.72 -1.74 2.21; Ga 2.30 -0.87 1.76; O 2.03 0.98 2.03; O 2.12 1.97 -1.11; O 0.53 -3.00 -0.95; O -1.34 0.46 3.00; O 3.12 -1.14 0.14; Zn 2.26 2.38 0.78; O 2.46 -0.46 -2.39", "imaginary_wavenumber_cm⁻¹": 125}, "end": {"it_is": "a fluoride ion", "its_anions": [{"atom": "F", "its_metals_(and_how_many_O_each_has)": "Zn at 2.07 Å (3 O), In at 2.19 Å (5 O)", "Bader_charge_e": -0.8}]}, "end_over_the_start_eV": {"r²SCAN": 1.3, "HSE06": 1.54, "DD-PBE0": 1.58, "HISS": 1.89}, "barrier_eV": {"r²SCAN": 1.54, "HSE06": 1.76, "DD-PBE0": 1.8, "HISS": 2.13, "HSE06, relaxed": 1.75}, "barrier's_range_across_methods": {"eV": 0.59, "percent_of_their_mean": 33}, "zero-point_change_eV": -0.09, "rates": {"100 °C": {"prefactor_THz": 86.0, "log10_of_the_rate_per_second": {"r²SCAN": -6.9, "HSE06": -9.8, "DD-PBE0": -10.3, "HISS": -14.8, "HSE06, relaxed": -9.8}, "range_in_decades": 7.9}, "250 °C": {"prefactor_THz": 59.0, "log10_of_the_rate_per_second": {"r²SCAN": -1.1, "HSE06": -3.2, "DD-PBE0": -3.5, "HISS": -6.7, "HSE06, relaxed": -3.1}, "range_in_decades": 5.6}, "400 °C": {"prefactor_THz": 51.0, "log10_of_the_rate_per_second": {"r²SCAN": 2.2, "HSE06": 0.5, "DD-PBE0": 0.2, "HISS": -2.2, "HSE06, relaxed": 0.6}, "range_in_decades": 4.4}}, "notes": ["At the end, relaxing in HSE06 led to another structure, with a move of 0.6 Å, so that has no value."]}], "barriers_of_the_other_hops_that_were_found,_in_r²SCAN_at_the_lower_cutoff_eV": [2.42, 2.54, 3.28]}], "note_on_the_runs": "A run of rough relaxations has up to four, with the time of all and the steps of the longest.", "run_times": ["rough r²SCAN relaxations of a search, in our DFT code, 5 runs (168 atoms): 489 to 968 s each on 4 vCPUs (AMD EPYC, Intel Xeon).", "rough r²SCAN bands, with their saddles and descents, in our DFT code, 19 runs (168 atoms): 612 to 4,630 s each on 4 vCPUs (AMD EPYC, Intel Xeon).", "r²SCAN saddle search and single point, in our DFT code (168 atoms): 311 s on 8 vCPUs (AMD EPYC 9755).", "single points in HSE06, DD-PBE0, HISS, with the search for lower states, in our DFT code, 2 runs (168 atoms): 41 to 42 s each on one H100.", "HSE06 saddle search and single point, in our DFT code (168 atoms): 31 s on one H100.", "r²SCAN relaxation and single point, in our DFT code (168 atoms): 275 s on 8 vCPUs (AMD EPYC 9755).", "HSE06 relaxation and single point, in our DFT code (168 atoms): 24 s on one H100.", "the whole cell's rough r²SCAN force constants, by finite differences, in our DFT code, 2 runs (168 atoms): 197 to 199 s each on one H100."]}